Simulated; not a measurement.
{"formula": "Ca5Pd3", "space_group": "I4/mcm", "property": "Bader charges", "method": {"name": "r²SCAN, with Bader's analysis of the density", "program": "our DFT code", "known_error": "In our tests on over 100 crystals, our DFT code's and VASP's mean charges of an element differed by 0.01 e in the median, and by about 0.3 e at most, in perchlorates, where our DFT code's match a calculation with all the electrons."}, "notes": ["Sites are numbered by element in the order of the structure's list, and are given only where an element's atoms differ by 0.05 e or more.", "A Bader charge is not an oxidation state: in a salt it's usually smaller, and in an alloy it also counts how the atoms share the space.", "Our own script averages the atoms' charges, and gives any maximum of the density on a bond between two like atoms of a non-metal or metalloid to those atoms.", "Electrons between the atoms, as in an electride, count as an atom's unless the density has a maximum there."], "caution": "The crystal's structure or ground state is in some doubt; see the notes after the results.", "values": {"mean_charges_e": {"Ca": 1.25, "Pd": -2.07}, "charges_of_unlike_sites_e": {"Pd1": -2.49, "Pd2": -1.86}, "mean_basin_volumes_Å3": {"Ca": 16.6, "Pd": 41.5}, "electrons_outside_the_atoms_per_formula_unit": 0.06}, "structure": {"cell": {"a": 7.65, "c": 14.286}, "sites": [["Ca", "4c", 0, 0, 0], ["Ca", "16l", 0.1712, 0.6712, 0.1422], ["Pd", "4a", 0, 0, 0.25], ["Pd", "8h", 0.3744, 0.8744, 0]], "relaxed_in": "r²SCAN", "starting_structure": "a guess, made by putting other elements into another crystal's structure, and relaxing or resizing it with learned potentials"}, "ground_state": {"method": "r²SCAN", "program": "our DFT code", "energy_above_hull_meV_per_atom": 12, "magnetic_order": "none"}, "notes_on_the_results": {"notes": ["The density has maxima away from the nuclei, whose 0.06 electrons per formula unit belong to no atom.", "The remaining notes are on the crystal's structure and ground state.", "Learned potentials relaxed some other structures of this formula and put them higher, and DFT didn't calculate them, so one may still be lower."]}, "run_times": {"this_property": ["Our DFT code, r²SCAN single point with Bader charges (16 atoms, 245 k-points): 7 s on 16 vCPUs (AMD EPYC)."]}}